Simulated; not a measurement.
{"material": "Pm-3m CsHgF₃(110) on I-42d AgGaTe₂(101)", "family": "junctions of semiconductors and insulators", "design": {"substrate": "AgGaTe2", "film": "CsHgF3", "fit": 1}, "method": "One abrupt interface between two stoichiometric slabs in vacuum, at 0 K, with the film strained to the substrate. Indices are on the axes of each space group's standard setting. Each crystal was relaxed beforehand in r²SCAN+rVV10 in VASP. The learned potential PET-MAD ranked its faces and endings, and with D3 chose the arrangement, and but for magnetic metals and some other magnets set the film's thinning and inner displacements and each slab's far face, which DFT holds as they are. r²SCAN+rVV10 in our DFT code (PAW, 480 eV, dipole correction) relaxed up to 6 Å on each side of the interface, and the same atoms of each slab alone, for up to three pairs of endings. The values are those of the pair with the highest work of separation less the cost of its two cuts, which is the potential's less what the bare slabs gain in DFT. Band edges are those of the unstrained bulk crystals in HSE06, plus any spin–orbit shift from r²SCAN in VASP, lined up by the atoms' potentials in each slab's middle, and followed to the interface along any field there.", "check_against_measurements": {"summary": "The valence offsets were compared with published measurements on 103 pairs, whatever face was measured, and the conduction offsets on 40, many of them derived from measured gaps. They were 0.91 and 0.93 eV off (root mean square). Half of the valence offsets were within 0.38 eV, but 19 missed by over 1 eV, and the worst by 3.9 eV. Sorted afterwards, those with a face that is said to be made neutral by a partly filled plane, or with a warning of a field, did no better than predicting no change, and those with a gap of over 6 eV were about 1.2 eV off. The work and the dipole are unchecked. About a fifth of the library was added after this comparison: most of its magnets, ordered alloys and semimetals, every crystal of over 24 atoms, and those with Pr, Nd or a noble gas.", "properties": {"valence offset": {"bar": "missed, with a mean error in a change of 0.92 eV, against a bar of 0.35 and 1.76 for predicting no change", "least_change_taken_as_resolved": "0.95 eV"}, "conduction offset": {"bar": "missed, with a mean error in a change of 0.70 eV, against a bar of 0.35 and 1.42 for predicting no change", "least_change_taken_as_resolved": "0.95 eV"}}}, "known_limit": "Our DFT code often warns that a k-mesh, which is shifted off Γ, lacks the crystal's symmetry. For 107 bulk crystals with that warning, the HSE06 gaps were within 0.1 eV of VASP's. Its effect on the slabs is untested.", "warnings": ["Nothing tests how far the two crystals would react in time, or whether this interface could be grown. Other faces, endings or oxygen contents can give very different values."], "caution": "Some of these results are doubtful; see the notes after them.", "substrate": {"formula": "AgGaTe2", "space_group": "I-42d", "lattice_lengths_A": [6.32, 6.32, 12.068], "face": "(101)", "cells_in_the_ending": 1, "outer_planes_before_relaxing": "Te, Ga at 0.6 Å, Te at 1.3 Å, Ga at 2.0 Å", "on_the_relaxed_bare_face": "each element's outermost atom lies at a depth of 0.0 Å for Te, 1.2 Å for Ga and 3.2 Å for Ag", "hse06_gap_eV": 1.06, "r2scan_rvv10_gap_without_spin_orbit_coupling_eV": 0.77, "spin_orbit_coupling_included": true, "bare_ionisation_energy_eV": 5.22, "bare_electron_affinity_eV": 4.16}, "film": {"formula": "CsHgF3", "space_group": "Pm-3m", "lattice_lengths_A": [4.573, 4.573, 4.573], "face": "(110)", "cells_in_the_ending": 1, "outer_planes_before_relaxing": "F, CsHgF at 1.6 Å (the cut goes through a plane of F₂, and leaves it partly filled, with F)", "on_the_relaxed_bare_face": "each element's outermost atom lies at a depth of 0.0 Å for F, 1.3 Å for Hg and 1.3 Å for Cs", "note": "The lattice lengths are the unstrained crystal's, and the bare levels the strained film's.", "hse06_gap_eV": 2.33, "r2scan_rvv10_gap_without_spin_orbit_coupling_eV": 1.19, "spin_orbit_coupling_included": true, "bare_ionisation_energy_eV": 7.64, "bare_electron_affinity_eV": 5.31}, "fit": "3 cells of CsHgF₃(110) on 2 of AgGaTe₂(101), with [1-10] along [010], in 86.1 Å² and 169 atoms; the film is strained by −0.7% and −2.3% in the plane and +1.9% along its normal", "values": {"valence_offset_eV": -1.99, "conduction_offset_eV": -0.72, "work_of_separation_J_per_m2": 0.85, "shortest_distance_across_A": 1.83, "interface_dipole_eV": 0.43, "alignment": "staggered (type II), with the lower conduction edge in CsHgF₃ and the higher valence edge in AgGaTe₂"}, "standard_errors": {"valence_offset_eV": 0.2, "conduction_offset_eV": 0.2, "interface_dipole_eV": 0.2}, "definitions": {"valence_offset_eV": "The film's valence edge less the substrate's.", "conduction_offset_eV": "The film's conduction edge less the substrate's.", "work_of_separation_J_per_m2": "The energy to part the interface into two relaxed slabs, with the film still strained.", "shortest_distance_across_A": "The shortest distance between an atom of the substrate and one of the film.", "interface_dipole_eV": "How far joining raises the film's levels against the substrate's, from where a common vacuum level puts them.", "standard_errors": "Rough allowances for tied endings, a field in a slab, charge in r²SCAN's bands or a semimetal's gap on the k-mesh. They aren't statistical, and leave out the method's own error."}, "search": ["the learned potential PET-MAD, with D3's dispersion, relaxed 32 placings of 2 pairs of endings, and has a work of separation of 0.83 J/m² for this one", "AgGaTe₂ ends, before relaxing and in one cell of its face, in Te, Ga at 0.6 Å, Te at 1.3 Å, Ga at 2.0 Å", "CsHgF₃ ends, before relaxing and in one cell of its face, in F, CsHgF at 1.6 Å (the cut goes through a plane of F₂, and leaves it partly filled, with F)"], "other_endings": ["in the same DFT with AgGaTe₂ ending in Ag, Te at 0.7 Å, Ag at 1.4 Å, Te at 2.2 Å, which ranks 0.39 J/m² behind: valence offset −1.93 eV, conduction offset −0.66 eV, dipole +0.60 eV and work of separation 0.46 J/m², with a bare ionisation energy of 5.11 eV for AgGaTe₂ and F–Ag nearest across (its joined cell's furthest atom, of F, moved 2.66 Å; less sure, for charge in r²SCAN's own bands, a rearranged joined cell and a rearranged bare slab)"], "bonding": "shortest distance across 1.83 Å (F–Ga, the film's atom first); contacts within 1.17 times their covalent radii and 0.7 Å of both atoms' shortest: F–Ga 2.3 per nm² at 1.83–1.84 Å, Hg–Te 2.3 per nm² at 2.71–2.82 Å", "structure": {"cell_A": [[6.32, 0.0, 0.0], [0.0, 13.622, 0.0], [0.0, 0.0, 60.48]], "symbols": "Ag Te Ag Te Ga Te Ga Te Ag Te Ag Te Ga Te Ga Te Ag Te Ag Te Ga Te Ga Te Ag Te Ag Te Ga Te Ga Te Ag Te Ag Te Ga Te Ga Te Ag Te Ag Te Ga Te Ga Te Ag Te Ag Te Ga Te Ga Te Ag Te Ag Te Ga Te Ga Te F Cs Hg F F F Cs Hg F F F Cs Hg F F F Cs Hg F F F Cs Hg F F F Cs Hg F F F Cs Hg F F F Cs Hg F F F Cs Hg F F F Cs Hg F F F Cs Hg F F F Cs Hg F F F Cs Hg F F F Cs Hg F F F Cs Hg F F F Cs Hg F F F Cs Hg F F F Cs Hg F F F Cs Hg F F F Cs Hg F F F Cs Hg F F", "substrate_atoms": 64, "positions_from_the_learned_potential_A": [[6.15, 2.56, 8.63], [4.11, 4.02, 7.91], [5.97, 5.41, 9.34], [1.73, 1.2, 9.82], [3.24, 3.36, 10.27], [1.73, 5.39, 11.09], [0.01, 0.7, 11.76], [4.75, 2.71, 12.35], [6.32, 4.83, 13.17], [1.47, 0.09, 13.87], [3.16, 2.15, 14.57], [1.58, 4.28, 15.37], [3.16, 6.29, 15.97], [4.85, 1.55, 16.67], [6.32, 3.62, 17.37], [4.74, 5.64, 17.97], [3.16, 0.95, 18.77], [1.47, 3.02, 19.47], [3.16, 5.09, 20.17], [4.74, 0.4, 20.97], [6.32, 2.41, 21.57], [4.85, 4.48, 22.27], [6.32, 6.55, 22.97], [1.58, 1.76, 23.57], [2.99, 4.0, 24.28], [1.39, 6.04, 25.15], [0.15, 1.17, 25.87], [4.7, 3.3, 26.32], [6.08, 5.36, 27.15], [1.65, 0.51, 28.07], [3.08, 2.65, 28.23], [1.39, 4.49, 29.06], [3.0, 9.37, 8.63], [0.95, 10.84, 7.91], [2.81, 12.22, 9.34], [4.89, 8.01, 9.82], [0.09, 10.17, 10.27], [4.89, 12.2, 11.09], [3.17, 7.51, 11.76], [1.59, 9.52, 12.35], [3.16, 11.64, 13.17], [4.63, 6.9, 13.87], [6.32, 8.97, 14.57], [4.74, 11.09, 15.37], [6.32, 13.1, 15.97], [1.69, 8.36, 16.67], [3.16, 10.43, 17.37], [1.58, 12.45, 17.97], [6.32, 7.76, 18.77], [4.63, 9.83, 19.47], [0.0, 11.9, 20.17], [1.58, 7.21, 20.97], [3.16, 9.22, 21.57], [1.69, 11.29, 22.27], [3.16, 13.36, 22.97], [4.74, 8.57, 23.57], [6.25, 10.75, 24.36], [4.62, 12.84, 25.08], [3.34, 7.93, 25.89], [1.73, 10.14, 26.36], [3.17, 12.2, 27.21], [4.8, 7.38, 28.17], [0.12, 9.48, 28.27], [4.88, 11.41, 29.06], [1.69, 3.25, 52.57], [3.01, 0.98, 51.23], [0.03, 3.25, 51.32], [6.0, 0.97, 51.23], [4.74, 3.24, 49.86], [1.59, 3.24, 49.49], [0.05, 0.98, 48.01], [3.24, 3.25, 48.0], [3.28, 0.98, 48.01], [1.62, 3.25, 46.36], [4.77, 3.25, 46.36], [3.2, 0.98, 44.72], [0.04, 3.25, 44.72], [0.04, 0.98, 44.72], [4.77, 3.25, 43.07], [1.62, 3.25, 43.07], [0.04, 0.98, 41.42], [3.2, 3.25, 41.42], [3.2, 0.98, 41.42], [1.62, 3.25, 39.77], [4.77, 3.25, 39.77], [3.2, 0.98, 38.13], [0.04, 3.25, 38.13], [0.04, 0.98, 38.13], [4.77, 3.25, 36.48], [1.62, 3.25, 36.48], [0.08, 1.0, 34.8], [3.24, 3.23, 34.79], [3.3, 1.01, 34.81], [1.75, 3.29, 33.02], [4.99, 3.32, 32.85], [3.18, 0.87, 31.8], [0.14, 3.24, 31.15], [0.02, 1.05, 31.66], [4.14, 2.71, 29.73], [1.69, 7.79, 52.57], [3.01, 5.52, 51.23], [0.03, 7.79, 51.32], [6.0, 5.52, 51.23], [4.74, 7.78, 49.86], [1.59, 7.78, 49.49], [0.05, 5.52, 48.01], [3.24, 7.79, 48.0], [3.28, 5.52, 48.01], [1.62, 7.79, 46.36], [4.77, 7.79, 46.36], [3.2, 5.52, 44.72], [0.04, 7.79, 44.72], [0.04, 5.52, 44.72], [4.77, 7.79, 43.07], [1.62, 7.79, 43.07], [0.04, 5.52, 41.42], [3.2, 7.79, 41.42], [3.2, 5.52, 41.42], [1.62, 7.79, 39.77], [4.77, 7.79, 39.77], [3.2, 5.52, 38.13], [0.04, 7.79, 38.13], [0.04, 5.52, 38.13], [4.77, 7.79, 36.48], [1.62, 7.79, 36.48], [0.08, 5.47, 34.86], [3.18, 7.78, 34.9], [3.26, 5.44, 34.87], [1.64, 7.67, 33.21], [4.72, 7.75, 33.27], [3.34, 5.54, 31.9], [6.31, 7.87, 31.54], [6.31, 5.8, 31.52], [1.25, 8.94, 29.61], [1.69, 12.33, 52.57], [3.01, 10.06, 51.23], [0.03, 12.33, 51.32], [6.0, 10.06, 51.23], [4.74, 12.33, 49.86], [1.59, 12.32, 49.49], [0.05, 10.06, 48.01], [3.24, 12.33, 48.0], [3.28, 10.06, 48.01], [1.62, 12.33, 46.36], [4.77, 12.33, 46.36], [3.2, 10.06, 44.72], [0.04, 12.33, 44.72], [0.04, 10.06, 44.72], [4.77, 12.33, 43.07], [1.62, 12.33, 43.07], [0.04, 10.06, 41.42], [3.2, 12.33, 41.42], [3.2, 10.06, 41.42], [1.62, 12.33, 39.77], [4.77, 12.33, 39.77], [3.2, 10.06, 38.13], [0.04, 12.33, 38.13], [0.04, 10.06, 38.13], [4.77, 12.33, 36.48], [1.62, 12.33, 36.48], [0.02, 10.09, 34.92], [3.22, 12.34, 34.84], [3.2, 10.08, 34.95], [1.53, 12.32, 33.32], [4.81, 12.32, 33.04], [3.03, 10.02, 31.94], [0.03, 12.36, 31.38], [6.14, 9.92, 31.82], [1.95, 12.14, 30.4]], "relaxed_positions_A": [[6.15, 2.56, 8.63], [4.11, 4.02, 7.91], [5.97, 5.41, 9.34], [1.73, 1.2, 9.82], [3.24, 3.36, 10.27], [1.73, 5.39, 11.09], [0.01, 0.7, 11.76], [4.75, 2.71, 12.35], [6.32, 4.83, 13.17], [1.47, 0.09, 13.87], [3.16, 2.15, 14.57], [1.58, 4.28, 15.37], [3.16, 6.29, 15.97], [4.85, 1.55, 16.67], [6.32, 3.62, 17.37], [4.74, 5.64, 17.97], [3.16, 0.95, 18.77], [1.47, 3.02, 19.47], [3.16, 5.09, 20.17], [4.74, 0.4, 20.97], [6.32, 2.41, 21.57], [4.85, 4.48, 22.27], [6.32, 6.55, 22.97], [1.58, 1.76, 23.57], [2.99, 4.01, 24.27], [1.4, 6.05, 25.17], [0.18, 1.18, 25.9], [4.7, 3.31, 26.32], [6.08, 5.36, 27.14], [1.65, 0.52, 28.11], [3.09, 2.66, 28.24], [1.39, 4.51, 29.06], [3.0, 9.37, 8.63], [0.95, 10.84, 7.91], [2.81, 12.22, 9.34], [4.89, 8.01, 9.82], [0.09, 10.17, 10.27], [4.89, 12.2, 11.09], [3.17, 7.51, 11.76], [1.59, 9.52, 12.35], [3.16, 11.64, 13.17], [4.63, 6.9, 13.87], [6.32, 8.97, 14.57], [4.74, 11.09, 15.37], [6.32, 13.1, 15.97], [1.69, 8.36, 16.67], [3.16, 10.43, 17.37], [1.58, 12.45, 17.97], [6.32, 7.76, 18.77], [4.63, 9.83, 19.47], [0.0, 11.9, 20.17], [1.58, 7.21, 20.97], [3.16, 9.22, 21.57], [1.69, 11.29, 22.27], [3.16, 13.36, 22.97], [4.74, 8.57, 23.57], [6.25, 10.75, 24.36], [4.64, 12.86, 25.09], [3.36, 7.95, 25.91], [1.76, 10.17, 26.37], [3.18, 12.25, 27.21], [4.83, 7.41, 28.19], [0.18, 9.5, 28.29], [4.84, 11.35, 29.1], [1.68, 3.24, 52.48], [3.0, 0.97, 51.14], [0.02, 3.24, 51.23], [5.99, 0.97, 51.14], [4.73, 3.24, 49.77], [1.58, 3.23, 49.4], [0.04, 0.97, 47.92], [3.23, 3.24, 47.92], [3.27, 0.97, 47.92], [1.61, 3.24, 46.28], [4.76, 3.24, 46.28], [3.19, 0.97, 44.63], [0.03, 3.24, 44.63], [0.03, 0.97, 44.63], [4.76, 3.24, 42.98], [1.61, 3.24, 42.98], [0.03, 0.97, 41.33], [3.19, 3.24, 41.33], [3.19, 0.97, 41.33], [1.61, 3.24, 39.69], [4.76, 3.24, 39.69], [3.19, 0.97, 38.04], [0.03, 3.24, 38.04], [0.03, 0.97, 38.04], [4.76, 3.24, 36.39], [1.61, 3.24, 36.39], [0.07, 0.99, 34.74], [3.25, 3.22, 34.7], [3.27, 0.99, 34.81], [1.75, 3.27, 33.01], [4.99, 3.29, 32.82], [3.18, 0.84, 31.78], [0.13, 3.2, 31.08], [0.03, 1.04, 31.67], [4.13, 2.73, 29.75], [1.68, 7.78, 52.48], [3.0, 5.51, 51.14], [0.02, 7.78, 51.23], [5.99, 5.51, 51.14], [4.73, 7.78, 49.77], [1.58, 7.78, 49.4], [0.04, 5.51, 47.92], [3.23, 7.78, 47.92], [3.27, 5.51, 47.92], [1.61, 7.78, 46.28], [4.76, 7.78, 46.28], [3.19, 5.51, 44.63], [0.03, 7.78, 44.63], [0.03, 5.51, 44.63], [4.76, 7.78, 42.98], [1.61, 7.78, 42.98], [0.03, 5.51, 41.33], [3.19, 7.78, 41.33], [3.19, 5.51, 41.33], [1.61, 7.78, 39.69], [4.76, 7.78, 39.69], [3.19, 5.51, 38.04], [0.03, 7.78, 38.04], [0.03, 5.51, 38.04], [4.76, 7.78, 36.39], [1.61, 7.78, 36.39], [0.08, 5.46, 34.78], [3.17, 7.77, 34.82], [3.26, 5.44, 34.86], [1.61, 7.66, 33.16], [4.74, 7.75, 33.24], [3.35, 5.53, 31.89], [6.3, 7.85, 31.46], [6.29, 5.78, 31.56], [1.31, 8.91, 29.62], [1.68, 12.32, 52.48], [3.0, 10.05, 51.14], [0.02, 12.32, 51.23], [5.99, 10.05, 51.14], [4.73, 12.32, 49.77], [1.58, 12.32, 49.4], [0.04, 10.05, 47.92], [3.23, 12.32, 47.92], [3.27, 10.06, 47.92], [1.61, 12.32, 46.28], [4.76, 12.32, 46.28], [3.19, 10.05, 44.63], [0.03, 12.32, 44.63], [0.03, 10.05, 44.63], [4.76, 12.32, 42.98], [1.61, 12.32, 42.98], [0.03, 10.05, 41.33], [3.19, 12.32, 41.33], [3.19, 10.05, 41.33], [1.61, 12.32, 39.69], [4.76, 12.32, 39.69], [3.19, 10.05, 38.04], [0.03, 12.32, 38.04], [0.03, 10.05, 38.04], [4.76, 12.32, 36.39], [1.61, 12.32, 36.39], [-0.0, 10.09, 34.84], [3.19, 12.33, 34.74], [3.17, 10.07, 34.94], [1.47, 12.32, 33.24], [4.79, 12.32, 33.05], [3.01, 10.0, 31.93], [0.01, 12.36, 31.26], [6.15, 9.9, 31.78], [2.02, 12.13, 30.41]], "largest_force_eV_per_A": 0.064}, "notes_on_the_results": {"warnings": ["CsHgF₃'s bare levels, and so the dipole, are those of its partly filled plane, and may be far from a real surface's. So may the line-up, where the crystals hardly bond.", "In r²SCAN's narrower gaps the two crystals' bands overlap, so charge that passes between them may make the offsets too small.", "The joined cell has rearranged, moving an atom of F in CsHgF₃ by 2.6 Å, and another search could end elsewhere."]}, "run_times": ["structure search with the learned potential PET-MAD and D3 (169 atoms): 485 s on 16 vCPUs (Intel Xeon).", "r²SCAN+rVV10 potentials and edges of a bulk crystal in our DFT code, 2 runs (5 to 8 atoms): 5 to 8 s each on 16 vCPUs (AMD EPYC).", "HSE06 band edges of a bulk crystal in our DFT code, 2 runs (5 to 8 atoms): 5 to 13 s each on 16 vCPUs (AMD EPYC).", "r²SCAN+rVV10 relaxation of a slab in our DFT code, 5 runs (64 to 169 atoms): 183 to 2,786 s each on 16 vCPUs (Intel Xeon).", "r²SCAN+rVV10 single point of a slab in our DFT code, 5 runs (64 to 169 atoms): 127 to 997 s each on 16 vCPUs (Intel Xeon)."]}